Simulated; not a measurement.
{"series": "Guests on Al's site in GaAlAs2 (P-4m2)", "what_changes": "the guest", "about": "These values are gathered from the members' own records, and the series may have further members that aren't given here. A pair of members is compared in the methods that have both. The methods disagree on it if two put it in opposite orders, each by more than any stated margin, and it's otherwise too close to tell if one is within that margin. Signs are counted likewise. A percentage is null where the mean size is within the margin. Agreement between methods doesn't show that they're right.", "quantities": [{"quantity": "the donor level, at which it stops being positive, in eV below the conduction-band bottom", "methods_and_checks": ["Each member is one guest atom in a supercell at one k-point, corrected for the cell's size, and usually by a larger cell in r²SCAN, which in narrow gaps has four. With VASP its structures were searched for in PBEsol and relaxed in r²SCAN, with rVV10 where that is named. The hybrids HSE06 and DD-RSH-CAM, in our DFT code, start mainly from those and from each other's, and r²SCAN's levels are set against HSE06's band edges, so the three aren't independent. Spin–orbit coupling is left out. Where an element has several sites, members may be on different ones. A value that isn't settled is left out, and the members' own records have further doubts. On 104 measured levels r²SCAN was 14% of the gap off on average, which passed our mark. It missed on 3d metals on a site and in Ge. On 105 measured levels HSE06 was 13% of the gap off on average, which passed our mark. It missed on 3d metals on a site, on interstitials and in Ge. On 98 measured levels DD-RSH-CAM was 16% of the gap off on average, which passed our mark. It missed on 3d metals on a site, on interstitials, in Ge, on single acceptors, on interstitial hydrogen and on 3d metals. The tests of the method as it's run here weren't blind: the calculation, and our rules for which values count, were refined after results on those cases had been seen, though nothing was fitted to them. In earlier blind tests against measurement, all three passed our mark on hydrogen and missed it on single donors, and r²SCAN passed it on 3d metals and missed it on single acceptors. A level in the gap is never negative, so the tally of signs says nothing here."], "members": [{"member": "Li", "note": "None is counted, though there may be one, in each method."}, {"member": "Be", "note": "None was found in each method."}, {"member": "B", "note": "None was found in each method."}, {"member": "C", "r²SCAN": 0.61, "HSE06": 0.47, "DD-RSH-CAM": 0.67}, {"member": "Na", "note": "None is counted, though there may be one, in r²SCAN and HSE06. It isn't settled in DD-RSH-CAM."}, {"member": "Mg", "note": "None was found in each method."}, {"member": "Si", "note": "A hydrogen-like model gives it in each method.", "r²SCAN": 0.02, "HSE06": 0.02, "DD-RSH-CAM": 0.02}, {"member": "P", "r²SCAN": 0.73, "HSE06": 0.77, "DD-RSH-CAM": 0.87}, {"member": "K", "note": "It isn't settled in r²SCAN. It was also given starting structures that our other runs suggested, which other members may have lacked.", "HSE06": 1.49, "DD-RSH-CAM": 1.61}, {"member": "Sc", "note": "None was found in each method."}, {"member": "Ti", "r²SCAN": 1.08, "HSE06": 1.37, "DD-RSH-CAM": 1.67}, {"member": "V", "note": "None was found in each method."}, {"member": "Cr", "r²SCAN": 1.37, "HSE06": 1.61, "DD-RSH-CAM": 1.89}, {"member": "Mn", "note": "None was found in HSE06 and DD-RSH-CAM.", "r²SCAN": 1.69}, {"member": "Fe", "note": "None was found in each method."}, {"member": "Co", "note": "It is (+2/0) in r²SCAN. None was found in HSE06 and DD-RSH-CAM.", "r²SCAN": 1.85}, {"member": "Ni", "note": "None was found in each method."}, {"member": "Cu", "note": "None is counted, though there may be one, in r²SCAN and DD-RSH-CAM. It isn't settled in HSE06."}, {"member": "Zn", "note": "None was found in each method."}, {"member": "Ge", "note": "It isn't settled in r²SCAN.", "HSE06": 0.09, "DD-RSH-CAM": 0.19}, {"member": "Sr", "note": "None is counted, though there may be one, in r²SCAN and HSE06.", "DD-RSH-CAM": 1.99}, {"member": "Y", "note": "None was found in each method."}, {"member": "Zr", "r²SCAN": 0.61, "HSE06": 0.64, "DD-RSH-CAM": 0.74}, {"member": "Nb", "r²SCAN": 1.27, "HSE06": 1.33, "DD-RSH-CAM": 1.5}, {"member": "Mo", "r²SCAN": 0.82, "HSE06": 0.88, "DD-RSH-CAM": 0.99}, {"member": "Ru", "r²SCAN": 0.93, "HSE06": 1.03, "DD-RSH-CAM": 1.2}, {"member": "Rh", "r²SCAN": 1.28, "HSE06": 1.38, "DD-RSH-CAM": 1.57}, {"member": "Pd", "r²SCAN": 1.6, "HSE06": 1.71, "DD-RSH-CAM": 1.84}, {"member": "Ag", "note": "None is counted, though there may be one, in r²SCAN. It isn't settled in DD-RSH-CAM.", "HSE06": 1.82}, {"member": "Cd", "note": "None was found in each method."}, {"member": "In", "note": "None was found in each method."}, {"member": "Sn", "note": "A hydrogen-like model gives it in each method.", "r²SCAN": 0.02, "HSE06": 0.02, "DD-RSH-CAM": 0.02}, {"member": "Sb", "r²SCAN": 0.55, "HSE06": 0.52, "DD-RSH-CAM": 0.65}, {"member": "Ba", "note": "None is counted, though there may be one, in r²SCAN.", "HSE06": 1.58, "DD-RSH-CAM": 1.65}, {"member": "Ce", "note": "None was found in HSE06. It isn't settled in DD-RSH-CAM.", "r²SCAN": 1.57}, {"member": "Gd", "note": "None was found in each method. Its 4f electrons are held in the core."}, {"member": "Er", "note": "None was found in each method. Its 4f electrons are held in the core."}, {"member": "Hf", "r²SCAN": 0.4, "HSE06": 0.4, "DD-RSH-CAM": 0.51}, {"member": "Ta", "r²SCAN": 1.01, "HSE06": 1.02, "DD-RSH-CAM": 1.18}, {"member": "W", "r²SCAN": 0.75, "HSE06": 0.75, "DD-RSH-CAM": 0.83}, {"member": "Re", "r²SCAN": 1.26, "HSE06": 1.3, "DD-RSH-CAM": 1.44}, {"member": "Ir", "r²SCAN": 1.08, "HSE06": 1.19, "DD-RSH-CAM": 1.33}, {"member": "Pt", "r²SCAN": 1.39, "HSE06": 1.47, "DD-RSH-CAM": 1.56}, {"member": "Au", "note": "None is counted, though there may be one, in r²SCAN.", "HSE06": 1.7, "DD-RSH-CAM": 1.81}, {"member": "Pb", "r²SCAN": 0.46, "HSE06": 0.36, "DD-RSH-CAM": 0.45}, {"member": "Bi", "r²SCAN": 0.91, "HSE06": 0.87, "DD-RSH-CAM": 0.97}], "agreement": {"margin": 0.05, "all methods": {"on_each_member's_sign": {"agree": 23, "disagree": 0, "too_close_to_tell": 2}, "on_each_pair's_order": {"agree": 273, "disagree": 7, "too_close_to_tell": 20}}, "DD-RSH-CAM against HSE06": {"on_each_member's_sign": {"agree": 23, "disagree": 0, "too_close_to_tell": 2}, "on_each_pair's_order": {"agree": 279, "disagree": 3, "too_close_to_tell": 18}, "mean_difference": 0.128, "mean_absolute_difference_as_percent_of_the_mean_size": 13.3, "mean_absolute_difference_in_changes_between_members_as_percent_of_their_mean_size": 11.7}, "r²SCAN against HSE06": {"on_each_member's_sign": {"agree": 19, "disagree": 0, "too_close_to_tell": 2}, "on_each_pair's_order": {"agree": 194, "disagree": 1, "too_close_to_tell": 15}, "mean_difference": -0.0457, "mean_absolute_difference_as_percent_of_the_mean_size": 8.3, "mean_absolute_difference_in_changes_between_members_as_percent_of_their_mean_size": 18.4}}}, {"quantity": "the acceptor level, at which it turns negative, in eV above the valence-band top", "methods_and_checks": ["Each member is one guest atom in a supercell at one k-point, corrected for the cell's size, and usually by a larger cell in r²SCAN, which in narrow gaps has four. With VASP its structures were searched for in PBEsol and relaxed in r²SCAN, with rVV10 where that is named. The hybrids HSE06 and DD-RSH-CAM, in our DFT code, start mainly from those and from each other's, and r²SCAN's levels are set against HSE06's band edges, so the three aren't independent. Spin–orbit coupling is left out. Where an element has several sites, members may be on different ones. A value that isn't settled is left out, and the members' own records have further doubts. On 104 measured levels r²SCAN was 14% of the gap off on average, which passed our mark. It missed on 3d metals on a site and in Ge. On 105 measured levels HSE06 was 13% of the gap off on average, which passed our mark. It missed on 3d metals on a site, on interstitials and in Ge. On 98 measured levels DD-RSH-CAM was 16% of the gap off on average, which passed our mark. It missed on 3d metals on a site, on interstitials, in Ge, on single acceptors, on interstitial hydrogen and on 3d metals. The tests of the method as it's run here weren't blind: the calculation, and our rules for which values count, were refined after results on those cases had been seen, though nothing was fitted to them. In earlier blind tests against measurement, all three passed our mark on hydrogen and missed it on single donors, and r²SCAN passed it on 3d metals and missed it on single acceptors. A level in the gap is never negative, so the tally of signs says nothing here."], "members": [{"member": "Li", "note": "It is probably shallower than is given in r²SCAN. A spread carrier makes it less sure in HSE06 and DD-RSH-CAM.", "r²SCAN": 0.09, "HSE06": 0.15, "DD-RSH-CAM": 0.24}, {"member": "Be", "note": "A hydrogen-like model gives it in each method.", "r²SCAN": 0.04, "HSE06": 0.04, "DD-RSH-CAM": 0.04}, {"member": "B", "note": "None was found in each method."}, {"member": "C", "r²SCAN": 1.49, "HSE06": 1.49, "DD-RSH-CAM": 1.61}, {"member": "Na", "note": "A spread carrier makes it less sure in HSE06. It isn't settled in r²SCAN.", "HSE06": 0.42, "DD-RSH-CAM": 0.46}, {"member": "Mg", "note": "A hydrogen-like model gives it in each method.", "r²SCAN": 0.04, "HSE06": 0.04, "DD-RSH-CAM": 0.04}, {"member": "Si", "note": "None was found in each method."}, {"member": "P", "note": "None was found in HSE06.", "r²SCAN": 1.77, "DD-RSH-CAM": 1.9}, {"member": "K", "note": "It isn't settled in r²SCAN. It was also given starting structures that our other runs suggested, which other members may have lacked.", "HSE06": 0.64, "DD-RSH-CAM": 0.69}, {"member": "Sc", "note": "None was found in each method."}, {"member": "Ti", "r²SCAN": 1.49, "HSE06": 1.45, "DD-RSH-CAM": 1.42}, {"member": "V", "r²SCAN": 1.59, "HSE06": 1.44, "DD-RSH-CAM": 1.32}, {"member": "Cr", "r²SCAN": 1.05, "HSE06": 0.83, "DD-RSH-CAM": 0.63}, {"member": "Mn", "note": "A spread carrier makes it less sure in HSE06 and DD-RSH-CAM.", "r²SCAN": 0.33, "HSE06": 0.33, "DD-RSH-CAM": 0.35}, {"member": "Fe", "r²SCAN": 0.91, "HSE06": 0.58, "DD-RSH-CAM": 0.6}, {"member": "Co", "note": "A spread carrier makes it less sure in HSE06 and DD-RSH-CAM.", "r²SCAN": 0.26, "HSE06": 0.24, "DD-RSH-CAM": 0.26}, {"member": "Ni", "note": "A spread carrier makes it less sure in DD-RSH-CAM.", "r²SCAN": 0.69, "HSE06": 0.37, "DD-RSH-CAM": 0.33}, {"member": "Cu", "note": "A spread carrier makes it less sure in DD-RSH-CAM. It isn't settled in r²SCAN.", "HSE06": 0.13, "DD-RSH-CAM": 0.1}, {"member": "Zn", "note": "A hydrogen-like model gives it in r²SCAN. A spread carrier makes it less sure in HSE06 and DD-RSH-CAM.", "r²SCAN": 0.04, "HSE06": 0.23, "DD-RSH-CAM": 0.31}, {"member": "Ge", "note": "None is counted, though there may be one, in r²SCAN and HSE06.", "DD-RSH-CAM": 1.98}, {"member": "Sr", "note": "It rests on a trapped carrier's orbital in r²SCAN.", "r²SCAN": 0.71, "HSE06": 0.6, "DD-RSH-CAM": 0.69}, {"member": "Y", "note": "None was found in each method."}, {"member": "Zr", "note": "None was found in r²SCAN and HSE06.", "DD-RSH-CAM": 1.97}, {"member": "Nb", "note": "None was found in each method."}, {"member": "Mo", "r²SCAN": 1.56, "HSE06": 1.58, "DD-RSH-CAM": 1.65}, {"member": "Ru", "r²SCAN": 1.36, "HSE06": 1.28, "DD-RSH-CAM": 1.26}, {"member": "Rh", "r²SCAN": 0.97, "HSE06": 0.85, "DD-RSH-CAM": 0.78}, {"member": "Pd", "r²SCAN": 0.89, "HSE06": 0.8, "DD-RSH-CAM": 0.83}, {"member": "Ag", "r²SCAN": 0.37, "HSE06": 0.49, "DD-RSH-CAM": 0.56}, {"member": "Cd", "note": "It is probably shallower than is given in r²SCAN. A spread carrier makes it less sure in HSE06 and DD-RSH-CAM.", "r²SCAN": 0.12, "HSE06": 0.19, "DD-RSH-CAM": 0.27}, {"member": "In", "note": "None was found in each method."}, {"member": "Sn", "note": "None was found in each method."}, {"member": "Sb", "note": "None was found in r²SCAN and HSE06.", "DD-RSH-CAM": 2.0}, {"member": "Ba", "note": "It rests on a trapped carrier's orbital in r²SCAN.", "r²SCAN": 0.88, "HSE06": 0.75, "DD-RSH-CAM": 0.83}, {"member": "Ce", "note": "None was found in r²SCAN and HSE06. It isn't settled in DD-RSH-CAM."}, {"member": "Gd", "note": "None was found in each method. Its 4f electrons are held in the core."}, {"member": "Er", "note": "None was found in each method. Its 4f electrons are held in the core."}, {"member": "Hf", "note": "None was found in each method."}, {"member": "Ta", "note": "None was found in each method."}, {"member": "W", "r²SCAN": 1.63, "HSE06": 1.68, "DD-RSH-CAM": 1.72}, {"member": "Re", "r²SCAN": 1.77, "HSE06": 1.76, "DD-RSH-CAM": 1.81}, {"member": "Ir", "r²SCAN": 1.04, "HSE06": 1.01, "DD-RSH-CAM": 1.02}, {"member": "Pt", "r²SCAN": 0.89, "HSE06": 0.83, "DD-RSH-CAM": 0.85}, {"member": "Au", "r²SCAN": 0.63, "HSE06": 0.55, "DD-RSH-CAM": 0.61}, {"member": "Pb", "r²SCAN": 1.8, "HSE06": 1.8, "DD-RSH-CAM": 1.85}, {"member": "Bi", "note": "None was found in each method."}], "agreement": {"margin": 0.05, "all methods": {"on_each_member's_sign": {"agree": 27, "disagree": 0, "too_close_to_tell": 3}, "on_each_pair's_order": {"agree": 379, "disagree": 12, "too_close_to_tell": 41}}, "HSE06 against DD-RSH-CAM": {"on_each_member's_sign": {"agree": 27, "disagree": 0, "too_close_to_tell": 2}, "on_each_pair's_order": {"agree": 370, "disagree": 3, "too_close_to_tell": 33}, "mean_difference": -0.02, "mean_absolute_difference_as_percent_of_the_mean_size": 6.9, "mean_absolute_difference_in_changes_between_members_as_percent_of_their_mean_size": 11.2}, "r²SCAN against DD-RSH-CAM": {"on_each_member's_sign": {"agree": 24, "disagree": 0, "too_close_to_tell": 3}, "on_each_pair's_order": {"agree": 303, "disagree": 11, "too_close_to_tell": 37}, "mean_difference": 0.0233, "mean_absolute_difference_as_percent_of_the_mean_size": 13.6, "mean_absolute_difference_in_changes_between_members_as_percent_of_their_mean_size": 27.0}}}, {"quantity": "formation energy from the elements at 0 K, with the Fermi level in mid-gap, in eV", "methods_and_checks": ["The guest comes from its element at 0 K, and any atom that it replaces returns to its own, so no compound limits their chemical potentials. The Fermi level is in the middle of HSE06's gap, and each method has its own lowest charge there. The elements have r²SCAN's structures and magnetic orders in each method, but for weak moments and moves worth under 0.05 eV, and any change that r²SCAN found in a larger supercell is added in each. Unless it's noted otherwise, the r²SCAN and rev-vdW-DF2 values are VASP's, shifted by our DFT code's difference from it on single points in r²SCAN. The HSE06 value comes from the same code and supercells as its levels, with no dispersion forces. The rev-vdW-DF2 value comes from single points in VASP on r²SCAN's structures and spins, at each charge within 0.5 eV of the lowest in r²SCAN. HSE06's and rev-vdW-DF2's formation energies haven't been checked against measurements."], "members": [{"member": "Li", "r²SCAN": 1.18, "HSE06": 1.33, "rev-vdW-DF2": 1.02}, {"member": "Be", "r²SCAN": 0.72, "HSE06": 0.73, "rev-vdW-DF2": 0.48}, {"member": "B", "r²SCAN": 2.07, "HSE06": 2.04, "rev-vdW-DF2": 1.7}, {"member": "C", "r²SCAN": 5.26, "HSE06": 5.24, "rev-vdW-DF2": 4.58}, {"member": "Na", "r²SCAN": 2.4, "HSE06": 2.66, "rev-vdW-DF2": 2.44}, {"member": "Mg", "r²SCAN": 0.29, "HSE06": 0.43, "rev-vdW-DF2": 0.36}, {"member": "Si", "r²SCAN": 1.34, "HSE06": 1.29, "rev-vdW-DF2": 1.2}, {"member": "P", "r²SCAN": 3.06, "HSE06": 3.08, "rev-vdW-DF2": 2.71}, {"member": "K", "note": "It was also given starting structures that our other runs suggested, which other members may have lacked.", "r²SCAN": 3.57, "HSE06": 3.95}, {"member": "Sc", "note": "HSE06's value rests on elemental Sc, and a hybrid is poorly suited to a metal with partly filled d bands.", "r²SCAN": -0.36, "HSE06": -0.32, "rev-vdW-DF2": -0.11}, {"member": "Ti", "note": "HSE06's value rests on elemental Ti, and a hybrid is poorly suited to a metal with partly filled d bands.", "r²SCAN": 0.79, "HSE06": 0.64, "rev-vdW-DF2": 1.07}, {"member": "V", "note": "HSE06's value rests on elemental V, and a hybrid is poorly suited to a metal with partly filled d bands.", "r²SCAN": 1.12, "HSE06": 0.63, "rev-vdW-DF2": 1.65}, {"member": "Cr", "note": "The charge in mid-gap is 0 in r²SCAN, −1 in HSE06, 0 in rev-vdW-DF2. HSE06's value rests on elemental Cr, and a hybrid is poorly suited to a magnetic metal.", "r²SCAN": 1.91, "HSE06": 1.78, "rev-vdW-DF2": 2.19}, {"member": "Mn", "note": "HSE06's value rests on elemental Mn, and a hybrid is poorly suited to a magnetic metal.", "r²SCAN": 0.84, "HSE06": 0.33, "rev-vdW-DF2": 1.53}, {"member": "Fe", "note": "HSE06's value rests on elemental Fe, and a hybrid is poorly suited to a magnetic metal.", "r²SCAN": 1.97, "HSE06": 1.32, "rev-vdW-DF2": 2.18}, {"member": "Co", "note": "HSE06's value rests on elemental Co, and a hybrid is poorly suited to a magnetic metal.", "r²SCAN": 1.72, "HSE06": 0.98, "rev-vdW-DF2": 2.0}, {"member": "Ni", "note": "HSE06's value rests on elemental Ni, and a hybrid is poorly suited to a magnetic metal.", "r²SCAN": 1.94, "HSE06": 1.48, "rev-vdW-DF2": 1.94}, {"member": "Cu", "r²SCAN": 2.08}, {"member": "Zn", "r²SCAN": 0.7, "HSE06": 0.72, "rev-vdW-DF2": 0.68}, {"member": "Ge", "r²SCAN": 1.49, "HSE06": 1.42, "rev-vdW-DF2": 1.32}, {"member": "Sr", "r²SCAN": 1.35, "HSE06": 1.52, "rev-vdW-DF2": 1.37}, {"member": "Y", "note": "HSE06's value rests on elemental Y, and a hybrid is poorly suited to a metal with partly filled d bands.", "r²SCAN": -0.13, "HSE06": -0.07, "rev-vdW-DF2": 0.2}, {"member": "Zr", "note": "HSE06's value rests on elemental Zr, and a hybrid is poorly suited to a metal with partly filled d bands.", "r²SCAN": 0.81, "HSE06": 0.94, "rev-vdW-DF2": 1.1}, {"member": "Nb", "note": "HSE06's value rests on elemental Nb, and a hybrid is poorly suited to a metal with partly filled d bands.", "r²SCAN": 2.05, "HSE06": 2.08, "rev-vdW-DF2": 2.5}, {"member": "Mo", "note": "The charge in mid-gap is +1 in r²SCAN, +1 in HSE06, 0 in rev-vdW-DF2. HSE06's value rests on elemental Mo, and a hybrid is poorly suited to a metal with partly filled d bands.", "r²SCAN": 2.99, "HSE06": 3.11, "rev-vdW-DF2": 3.26}, {"member": "Ru", "note": "The charge in mid-gap is 0 in r²SCAN, 0 in HSE06, +1 in rev-vdW-DF2. HSE06's value rests on elemental Ru, and a hybrid is poorly suited to a metal with partly filled d bands.", "r²SCAN": 2.75, "HSE06": 2.54, "rev-vdW-DF2": 2.73}, {"member": "Rh", "note": "The charge in mid-gap is 0 in r²SCAN, −1 in HSE06, 0 in rev-vdW-DF2. HSE06's value rests on elemental Rh, and a hybrid is poorly suited to a metal with partly filled d bands.", "r²SCAN": 2.37, "HSE06": 2.06, "rev-vdW-DF2": 2.33}, {"member": "Pd", "note": "HSE06's value rests on elemental Pd, and a hybrid is poorly suited to a metal with partly filled d bands.", "r²SCAN": 2.48, "HSE06": 2.28, "rev-vdW-DF2": 2.33}, {"member": "Ag", "note": "The charge in mid-gap is −1 in r²SCAN, −2 in HSE06, −1 in rev-vdW-DF2.", "r²SCAN": 2.77, "HSE06": 2.77, "rev-vdW-DF2": 2.57}, {"member": "Cd", "r²SCAN": 1.21, "HSE06": 1.28, "rev-vdW-DF2": 1.29}, {"member": "In", "r²SCAN": 0.62, "HSE06": 0.7, "rev-vdW-DF2": 0.84}, {"member": "Sn", "r²SCAN": 1.35, "HSE06": 1.33, "rev-vdW-DF2": 1.32}, {"member": "Sb", "note": "The charge in mid-gap is +1 in r²SCAN, +2 in HSE06, +1 in rev-vdW-DF2.", "r²SCAN": 2.86, "HSE06": 2.88, "rev-vdW-DF2": 2.74}, {"member": "Ba", "r²SCAN": 1.92, "HSE06": 2.06, "rev-vdW-DF2": 1.83}, {"member": "Ce", "note": "HSE06's value rests on elemental Ce, and a hybrid is poorly suited to a metal with partly filled d bands.", "r²SCAN": 0.53, "HSE06": -0.23, "rev-vdW-DF2": 1.29}, {"member": "Gd", "note": "The 4f electrons of Gd are held in the core, in the metal too, which may move all these values alike by some tenths of an eV. Its 4f electrons are held in the core.", "r²SCAN": -0.01, "HSE06": 0.07, "rev-vdW-DF2": 0.39}, {"member": "Er", "note": "The 4f electrons of Er are held in the core, in the metal too, which may move all these values alike by some tenths of an eV. Its 4f electrons are held in the core.", "r²SCAN": -0.15, "HSE06": -0.05, "rev-vdW-DF2": 0.25}, {"member": "Hf", "note": "HSE06's value rests on elemental Hf, and a hybrid is poorly suited to a metal with partly filled d bands.", "r²SCAN": 0.91, "HSE06": 1.02, "rev-vdW-DF2": 1.18}, {"member": "Ta", "note": "The charge in mid-gap is 0 in r²SCAN, 0 in HSE06, +1 in rev-vdW-DF2. HSE06's value rests on elemental Ta, and a hybrid is poorly suited to a metal with partly filled d bands.", "r²SCAN": 2.66, "HSE06": 2.73, "rev-vdW-DF2": 2.96}, {"member": "W", "note": "HSE06's value rests on elemental W, and a hybrid is poorly suited to a metal with partly filled d bands.", "r²SCAN": 3.77, "HSE06": 3.95, "rev-vdW-DF2": 3.95}, {"member": "Re", "note": "HSE06's value rests on elemental Re, and a hybrid is poorly suited to a metal with partly filled d bands.", "r²SCAN": 3.62, "HSE06": 3.65, "rev-vdW-DF2": 3.66}, {"member": "Ir", "note": "HSE06's value rests on elemental Ir, and a hybrid is poorly suited to a metal with partly filled d bands.", "r²SCAN": 2.92, "HSE06": 2.79, "rev-vdW-DF2": 2.78}, {"member": "Pt", "note": "The charge in mid-gap is −1 in r²SCAN, −1 in HSE06, 0 in rev-vdW-DF2. HSE06's value rests on elemental Pt, and a hybrid is poorly suited to a metal with partly filled d bands.", "r²SCAN": 2.45, "HSE06": 2.31, "rev-vdW-DF2": 2.31}, {"member": "Au", "r²SCAN": 2.62, "HSE06": 2.68, "rev-vdW-DF2": 2.45}, {"member": "Pb", "r²SCAN": 2.01, "HSE06": 2.07, "rev-vdW-DF2": 2.12}, {"member": "Bi", "note": "The charge in mid-gap is +1 in r²SCAN, +1 in HSE06, 0 in rev-vdW-DF2.", "r²SCAN": 2.88, "HSE06": 2.94, "rev-vdW-DF2": 2.76}], "agreement": {"margin": 0.1, "all methods": {"on_each_member's_sign": {"agree": 41, "disagree": 3, "too_close_to_tell": 1}, "on_each_pair's_order": {"agree": 835, "disagree": 60, "too_close_to_tell": 95}}, "HSE06 against r²SCAN": {"on_each_member's_sign": {"agree": 41, "disagree": 1, "too_close_to_tell": 3}, "on_each_pair's_order": {"agree": 887, "disagree": 18, "too_close_to_tell": 85}, "mean_difference": -0.0551, "mean_absolute_difference_as_percent_of_the_mean_size": 9.2, "mean_absolute_difference_in_changes_between_members_as_percent_of_their_mean_size": 19.2}, "rev-vdW-DF2 against r²SCAN": {"on_each_member's_sign": {"agree": 41, "disagree": 2, "too_close_to_tell": 1}, "on_each_pair's_order": {"agree": 837, "disagree": 30, "too_close_to_tell": 79}, "mean_difference": 0.0773, "mean_absolute_difference_as_percent_of_the_mean_size": 12.7, "mean_absolute_difference_in_changes_between_members_as_percent_of_their_mean_size": 24.1}}}, {"quantity": "its charge with the Fermi level in mid-gap", "methods_and_checks": ["Each member is one guest atom in a supercell at one k-point, corrected for the cell's size, and usually by a larger cell in r²SCAN, which in narrow gaps has four. With VASP its structures were searched for in PBEsol and relaxed in r²SCAN, with rVV10 where that is named. The hybrids HSE06 and DD-RSH-CAM, in our DFT code, start mainly from those and from each other's, and r²SCAN's levels are set against HSE06's band edges, so the three aren't independent. Spin–orbit coupling is left out. Where an element has several sites, members may be on different ones. A value that isn't settled is left out, and the members' own records have further doubts. On 104 measured levels r²SCAN was 14% of the gap off on average, which passed our mark. It missed on 3d metals on a site and in Ge. On 105 measured levels HSE06 was 13% of the gap off on average, which passed our mark. It missed on 3d metals on a site, on interstitials and in Ge. On 98 measured levels DD-RSH-CAM was 16% of the gap off on average, which passed our mark. It missed on 3d metals on a site, on interstitials, in Ge, on single acceptors, on interstitial hydrogen and on 3d metals. The tests of the method as it's run here weren't blind: the calculation, and our rules for which values count, were refined after results on those cases had been seen, though nothing was fitted to them. In earlier blind tests against measurement, all three passed our mark on hydrogen and missed it on single donors, and r²SCAN passed it on 3d metals and missed it on single acceptors. In the tallies, a charge of 0 or two equal charges count as too close to tell."], "members": [{"member": "Li", "r²SCAN": -2.0, "HSE06": -2.0, "DD-RSH-CAM": -2.0}, {"member": "Be", "r²SCAN": -1.0, "HSE06": -1.0, "DD-RSH-CAM": -1.0}, {"member": "B", "r²SCAN": 0.0, "HSE06": 0.0, "DD-RSH-CAM": 0.0}, {"member": "C", "r²SCAN": 1.0, "HSE06": 1.0, "DD-RSH-CAM": 1.0}, {"member": "Na", "r²SCAN": -2.0, "HSE06": -2.0}, {"member": "Mg", "r²SCAN": -1.0, "HSE06": -1.0, "DD-RSH-CAM": -1.0}, {"member": "Si", "r²SCAN": 1.0, "HSE06": 1.0, "DD-RSH-CAM": 1.0}, {"member": "P", "r²SCAN": 1.0, "HSE06": 1.0, "DD-RSH-CAM": 1.0}, {"member": "K", "note": "It was also given starting structures that our other runs suggested, which other members may have lacked.", "r²SCAN": -1.0, "HSE06": -1.0, "DD-RSH-CAM": -1.0}, {"member": "Sc", "r²SCAN": 0.0, "HSE06": 0.0, "DD-RSH-CAM": 0.0}, {"member": "Ti", "r²SCAN": 0.0, "HSE06": 0.0, "DD-RSH-CAM": 0.0}, {"member": "V", "r²SCAN": 0.0, "HSE06": 0.0, "DD-RSH-CAM": 0.0}, {"member": "Cr", "r²SCAN": 0.0, "HSE06": -1.0, "DD-RSH-CAM": -1.0}, {"member": "Mn", "r²SCAN": -1.0, "HSE06": -1.0, "DD-RSH-CAM": -1.0}, {"member": "Fe", "r²SCAN": -1.0, "HSE06": -1.0, "DD-RSH-CAM": -1.0}, {"member": "Co", "r²SCAN": -1.0, "HSE06": -1.0, "DD-RSH-CAM": -1.0}, {"member": "Ni", "r²SCAN": -1.0, "HSE06": -1.0, "DD-RSH-CAM": -1.0}, {"member": "Cu", "r²SCAN": -1.0, "DD-RSH-CAM": -1.0}, {"member": "Zn", "r²SCAN": -1.0, "HSE06": -1.0, "DD-RSH-CAM": -1.0}, {"member": "Ge", "r²SCAN": 1.0, "HSE06": 1.0, "DD-RSH-CAM": 1.0}, {"member": "Sr", "r²SCAN": -1.0, "HSE06": -1.0, "DD-RSH-CAM": -1.0}, {"member": "Y", "r²SCAN": 0.0, "HSE06": 0.0, "DD-RSH-CAM": 0.0}, {"member": "Zr", "r²SCAN": 1.0, "HSE06": 1.0, "DD-RSH-CAM": 1.0}, {"member": "Nb", "r²SCAN": 0.0, "HSE06": 0.0, "DD-RSH-CAM": 0.0}, {"member": "Mo", "r²SCAN": 1.0, "HSE06": 1.0, "DD-RSH-CAM": 1.0}, {"member": "Ru", "r²SCAN": 0.0, "HSE06": 0.0, "DD-RSH-CAM": 0.0}, {"member": "Rh", "r²SCAN": 0.0, "HSE06": -1.0, "DD-RSH-CAM": -1.0}, {"member": "Pd", "r²SCAN": -1.0, "HSE06": -1.0, "DD-RSH-CAM": -1.0}, {"member": "Ag", "r²SCAN": -1.0, "HSE06": -2.0}, {"member": "Cd", "r²SCAN": -1.0, "HSE06": -1.0, "DD-RSH-CAM": -1.0}, {"member": "In", "r²SCAN": 0.0, "HSE06": 0.0, "DD-RSH-CAM": 0.0}, {"member": "Sn", "r²SCAN": 1.0, "HSE06": 1.0, "DD-RSH-CAM": 1.0}, {"member": "Sb", "r²SCAN": 1.0, "HSE06": 2.0, "DD-RSH-CAM": 1.0}, {"member": "Ba", "r²SCAN": -1.0, "HSE06": -1.0, "DD-RSH-CAM": -1.0}, {"member": "Ce", "r²SCAN": 0.0, "HSE06": 0.0}, {"member": "Gd", "note": "Its 4f electrons are held in the core.", "r²SCAN": 0.0, "HSE06": 0.0, "DD-RSH-CAM": 0.0}, {"member": "Er", "note": "Its 4f electrons are held in the core.", "r²SCAN": 0.0, "HSE06": 0.0, "DD-RSH-CAM": 0.0}, {"member": "Hf", "r²SCAN": 1.0, "HSE06": 1.0, "DD-RSH-CAM": 1.0}, {"member": "Ta", "r²SCAN": 0.0, "HSE06": 0.0, "DD-RSH-CAM": 0.0}, {"member": "W", "r²SCAN": 1.0, "HSE06": 1.0, "DD-RSH-CAM": 1.0}, {"member": "Re", "r²SCAN": 0.0, "HSE06": 0.0, "DD-RSH-CAM": 0.0}, {"member": "Ir", "r²SCAN": 0.0, "HSE06": 0.0, "DD-RSH-CAM": 0.0}, {"member": "Pt", "r²SCAN": -1.0, "HSE06": -1.0, "DD-RSH-CAM": -1.0}, {"member": "Au", "r²SCAN": -1.0, "HSE06": -1.0, "DD-RSH-CAM": -1.0}, {"member": "Pb", "r²SCAN": 1.0, "HSE06": 1.0, "DD-RSH-CAM": 1.0}, {"member": "Bi", "r²SCAN": 1.0, "HSE06": 1.0, "DD-RSH-CAM": 1.0}], "agreement": {"all methods": {"on_each_member's_sign": {"agree": 30, "disagree": 0, "too_close_to_tell": 16}, "on_each_pair's_order": {"agree": 694, "disagree": 0, "too_close_to_tell": 338}}, "HSE06 against r²SCAN": {"on_each_member's_sign": {"agree": 29, "disagree": 0, "too_close_to_tell": 16}, "on_each_pair's_order": {"agree": 668, "disagree": 0, "too_close_to_tell": 322}, "mean_difference": -0.0444, "mean_absolute_difference_as_percent_of_the_mean_size": 12.9, "mean_absolute_difference_in_changes_between_members_as_percent_of_their_mean_size": 17.7}, "DD-RSH-CAM against r²SCAN": {"on_each_member's_sign": {"agree": 28, "disagree": 0, "too_close_to_tell": 15}, "on_each_pair's_order": {"agree": 597, "disagree": 0, "too_close_to_tell": 306}, "mean_difference": -0.0465, "mean_absolute_difference_as_percent_of_the_mean_size": 6.9, "mean_absolute_difference_in_changes_between_members_as_percent_of_their_mean_size": 9.7}}}, {"quantity": "the distance from the guest to its nearest atom at that charge, in Å", "methods_and_checks": ["It is VASP's, in the first supercell, after a search in PBEsol, and wasn't checked against measurement. Each functional relaxes from the last one's structure, and stops once it's predicted to gain under 8 meV more (16 in r²SCAN, after its first step), so distances may be a few hundredths of an Å off its own minimum, or still the last one's."], "members": [{"member": "Li", "r²SCAN": 2.41}, {"member": "Be", "r²SCAN": 2.28}, {"member": "B", "r²SCAN": 2.16}, {"member": "C", "r²SCAN": 2.1}, {"member": "Na", "r²SCAN": 2.6}, {"member": "Mg", "r²SCAN": 2.53}, {"member": "Si", "r²SCAN": 2.39}, {"member": "P", "r²SCAN": 2.44}, {"member": "K", "note": "It was also given starting structures that our other runs suggested, which other members may have lacked.", "r²SCAN": 2.89}, {"member": "Sc", "r²SCAN": 2.57}, {"member": "Ti", "r²SCAN": 2.51}, {"member": "V", "r²SCAN": 2.47}, {"member": "Cr", "r²SCAN": 2.45}, {"member": "Mn", "r²SCAN": 2.49}, {"member": "Fe", "r²SCAN": 2.42}, {"member": "Co", "r²SCAN": 2.37}, {"member": "Ni", "r²SCAN": 2.34}, {"member": "Cu", "r²SCAN": 2.32}, {"member": "Zn", "r²SCAN": 2.42}, {"member": "Ge", "r²SCAN": 2.46}, {"member": "Sr", "r²SCAN": 2.87}, {"member": "Y", "r²SCAN": 2.7}, {"member": "Zr", "r²SCAN": 2.6}, {"member": "Nb", "r²SCAN": 2.55}, {"member": "Mo", "r²SCAN": 2.48}, {"member": "Ru", "r²SCAN": 2.39}, {"member": "Rh", "r²SCAN": 2.4}, {"member": "Pd", "r²SCAN": 2.45}, {"member": "Ag", "r²SCAN": 2.52}, {"member": "Cd", "r²SCAN": 2.59}, {"member": "In", "r²SCAN": 2.6}, {"member": "Sn", "r²SCAN": 2.6}, {"member": "Sb", "r²SCAN": 2.68}, {"member": "Ba", "r²SCAN": 2.97}, {"member": "Ce", "r²SCAN": 2.79}, {"member": "Gd", "note": "Its 4f electrons are held in the core.", "r²SCAN": 2.72}, {"member": "Er", "note": "Its 4f electrons are held in the core.", "r²SCAN": 2.68}, {"member": "Hf", "r²SCAN": 2.56}, {"member": "Ta", "r²SCAN": 2.53}, {"member": "W", "r²SCAN": 2.47}, {"member": "Re", "r²SCAN": 2.4}, {"member": "Ir", "r²SCAN": 2.39}, {"member": "Pt", "r²SCAN": 2.43}, {"member": "Au", "r²SCAN": 2.5}, {"member": "Pb", "r²SCAN": 2.67}, {"member": "Bi", "r²SCAN": 2.74}]}]}